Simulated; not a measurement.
{"material": "P6₃/mmc AuSn(0001) on F-43m SiGe(110)", "family": "metals on semiconductors and insulators", "design": {"substrate": "SiGe", "film": "AuSn", "fit": 1}, "method": "One abrupt interface between two stoichiometric slabs in vacuum, at 0 K, with the film strained to the substrate. Indices are on the axes of each space group's standard setting. Each crystal was relaxed beforehand in r²SCAN+rVV10 in VASP. The learned potential PET-MAD ranked its faces and endings, and with D3 chose the arrangement, and but for magnetic metals and some other magnets set the film's thinning and inner displacements and each slab's far face, which DFT holds as they are. r²SCAN+rVV10 in our DFT code (PAW, 480 eV, dipole correction) relaxed up to 6 Å on each side of the interface, and the same atoms of each slab alone, for up to three pairs of endings. The values are those of the pair with the highest work of separation less the cost of its two cuts, which is the potential's less what the bare slabs gain in DFT. Band edges are those of the unstrained bulk crystals in HSE06, plus any spin–orbit shift from r²SCAN in VASP, lined up by the atoms' potentials in each slab's middle, and followed to the interface along any field there.", "check_against_measurements": {"summary": "The barriers were compared with published measurements on 249 pairs, whatever face was measured and with a pair's two barriers related by its measured gap, and were 0.45 eV off for electrons and 0.53 for holes (root mean square), with the largest misses on wide gaps. Their differences between two substrates under one metal beat predicting none, though for electrons only narrowly without the gaps of over 5 eV, but those between two metals on one substrate didn't: they were 0.44 eV off against 0.38, though 70% of those measured at 0.2 eV or more had the right sign. The works were compared with those of 62 pairs, mostly from liquid drops on ceramics or glass and then raised by 28% (the median by which the solid metals' calculated surface energies exceed their liquids' measured surface tensions), and were 0.76 J/m² too high on average, most of all on nitrides, SiC and diamond, and their differences were worse than predicting none (1.04 against 0.54 J/m²). The dipole is unchecked. Where two metals' barriers were calculated to differ by 0.65 eV or more, the measured difference was typically a third of that, so a ranking of metals is the calculation's, and may not hold in real contacts. The 25 electron barriers that were calculated at 0.6 eV or less, with 1.5 eV or more for holes, were 0.5 eV too low on average. About a fifth of the library was added after this comparison: most of its magnets, ordered alloys and semimetals, every crystal of over 24 atoms, and those with Pr, Nd or a noble gas. Eleven electron barriers with those metals, seven of them Cr's, were then 0.77 eV off, or 0.43 without Cr on BN, which was 2.2 eV too low. Three more were stopped unfinished.", "properties": {"electron barrier": {"bar": "missed, with an error in a change of substrate of 0.63 eV, against a bar of 0.40 and 1.31 for predicting no change", "least_change_taken_as_resolved": "0.65 eV"}, "hole barrier": {"bar": "missed, with an error in a change of substrate of 0.80 eV, against a bar of 0.40 and 1.71 for predicting no change", "least_change_taken_as_resolved": "0.8 eV"}}, "failed": {"a barrier's change between two metals on one substrate": "an error of 0.44 eV, against a bar of 0.40 and 0.38 for predicting no change", "work of separation": "an error in a change of 1.04 J/m², against a bar of 0.45 and 0.54 for predicting no change"}}, "known_limit": "Against measurements of liquid metals on crystals with a gap, this method's works of separation did worse than predicting no change. They are those of ideal, clean faces, and can be many times the measured ones, above all on diamond, SiC and nitrides. Our DFT code often warns that a k-mesh, which is shifted off Γ, lacks the crystal's symmetry. For 107 bulk crystals with that warning, the HSE06 gaps were within 0.1 eV of VASP's. Its effect on the slabs is untested.", "warnings": ["Nothing tests how far the two crystals would react in time, or whether this interface could be grown. Other faces, endings or oxygen contents can give very different values."], "caution": "Some of these results are doubtful; see the notes after them.", "substrate": {"formula": "SiGe", "space_group": "F-43m", "lattice_lengths_A": [5.53, 5.53, 5.53], "face": "(110)", "cells_in_the_ending": 1, "outer_planes_before_relaxing": "SiGe, SiGe at 2.0 Å", "on_the_relaxed_bare_face": "each element's outermost atom lies at a depth of 0.0 Å for Ge and 0.8 Å for Si", "hse06_gap_eV": 1.01, "r2scan_rvv10_gap_without_spin_orbit_coupling_eV": 0.72, "spin_orbit_coupling_included": true, "bare_ionisation_energy_eV": 5.17, "bare_electron_affinity_eV": 4.16}, "film": {"formula": "AuSn", "space_group": "P6_3/mmc", "lattice_lengths_A": [4.334, 4.334, 5.586], "face": "(0001)", "cells_in_the_ending": 1, "outer_planes_before_relaxing": "Au, Sn at 1.4 Å, Au at 2.8 Å", "on_the_relaxed_bare_face": "each element's outermost atom lies at a depth of 0.0 Å for Sn and 0.9 Å for Au", "note": "The lattice lengths are the unstrained crystal's, and the bare levels the strained film's.", "bare_work_function_eV": 4.31}, "fit": "5 cells of AuSn(0001) on 4 of SiGe(110), with [1-100] along [1-10], in 86.5 Å² and 154 atoms; the film is strained by +4.2% and +2.1% in the plane and −1.8% along its normal", "values": {"electron_barrier_eV": 0.91, "hole_barrier_eV": 0.1, "work_of_separation_J_per_m2": 1.6, "shortest_distance_across_A": 2.36, "interface_dipole_eV": -0.76}, "standard_errors": {"electron_barrier_eV": 0.2, "hole_barrier_eV": 0.2, "interface_dipole_eV": 0.2}, "definitions": {"electron_barrier_eV": "The substrate's conduction edge less the Fermi level.", "hole_barrier_eV": "The Fermi level less the substrate's valence edge.", "work_of_separation_J_per_m2": "The energy to part the interface into two relaxed slabs, with the film still strained.", "shortest_distance_across_A": "The shortest distance between an atom of the substrate and one of the film.", "interface_dipole_eV": "How far joining raises the film's levels against the substrate's, from where a common vacuum level puts them.", "standard_errors": "Rough allowances for tied endings, a field in a slab, charge in r²SCAN's bands or a semimetal's gap on the k-mesh. They aren't statistical, and leave out the method's own error."}, "search": ["the learned potential PET-MAD, with D3's dispersion, relaxed 32 placings of 2 pairs of endings, and has a work of separation of 1.69 J/m² for this one", "SiGe ends, before relaxing and in one cell of its face, in SiGe, SiGe at 2.0 Å", "AuSn ends, before relaxing and in one cell of its face, in Au, Sn at 1.4 Å, Au at 2.8 Å", "the far face of SiGe, away from the interface, is capped with hydrogen, which the count of atoms includes"], "other_endings": ["in the same DFT with AuSn ending in Sn, Au at 1.4 Å, Sn at 2.8 Å, which ranks 0.32 J/m² behind: electron barrier 0.86 eV, hole barrier 0.15 eV, dipole −0.78 eV and work of separation 1.57 J/m², with a bare work function of 4.25 eV for AuSn and Au–Si nearest across (its joined cell's furthest atom, of Au, moved 1.55 Å; less sure, for states deep in a bare slab's gap, a rearranged joined cell and the start of a reaction or of mixing)"], "bonding": "shortest distance across 2.36 Å (Au–Si, the film's atom first); contacts within 1.17 times their covalent radii and 0.7 Å of both atoms' shortest: Au–Si 4.6 per nm² at 2.36–2.44 Å, Au–Ge 2.3 per nm² at 2.44–2.67 Å, Sn–Ge 2.3 per nm² at 2.72–2.76 Å", "structure": {"cell_A": [[-7.821, 0.0, 0.0], [-3.911, -11.061, 0.0], [0.0, 0.0, 50.4]], "symbols": "Ge Si Ge Si Ge Si Ge Si Ge Si Ge Si Ge Si Ge Si Ge Si Ge Si Ge Si Ge Si H H Ge Si Ge Si Ge Si Ge Si Ge Si Ge Si Ge Si Ge Si Ge Si Ge Si Ge Si Ge Si H H Ge Si Ge Si Ge Si Ge Si Ge Si Ge Si Ge Si Ge Si Ge Si Ge Si Ge Si Ge Si H H Ge Si Ge Si Ge Si Ge Si Ge Si Ge Si Ge Si Ge Si Ge Si Ge Si Ge Si Ge Si H H Sn Au Sn Au Sn Au Sn Au Sn Au Sn Au Sn Au Sn Au Sn Au Sn Au Sn Au Sn Au Sn Au Sn Au Sn Au Sn Au Sn Au Sn Au Sn Au Sn Au Sn Au Sn Au Sn Au Sn Au Sn Au", "substrate_atoms": 104, "positions_from_the_learned_potential_A": [[-5.86, -2.78, 8.29], [-3.9, -4.13, 8.27], [-7.81, -5.53, 10.21], [-5.86, -1.38, 10.21], [-5.86, -2.76, 12.16], [-7.82, -4.15, 12.16], [-7.82, -5.53, 14.11], [-5.87, -1.38, 14.11], [-5.87, -2.77, 16.07], [-7.82, -4.15, 16.07], [-7.82, -0.0, 18.03], [-5.87, -1.38, 18.03], [-5.87, -2.77, 19.98], [-7.82, -4.15, 19.98], [-7.82, -5.53, 21.94], [-5.87, -1.38, 21.94], [-5.87, -2.77, 23.89], [-7.82, -4.15, 23.89], [-7.82, -5.57, 25.84], [-5.87, -1.35, 25.86], [-5.88, -2.76, 27.8], [-7.81, -4.16, 27.78], [-7.77, -5.53, 29.75], [-5.95, -1.49, 29.84], [-5.86, -1.89, 7.03], [-3.9, -5.01, 7.06], [-1.95, -2.78, 8.29], [-7.81, -4.13, 8.27], [-3.9, -5.53, 10.21], [-1.95, -1.38, 10.21], [-1.95, -2.76, 12.16], [-3.91, -4.15, 12.16], [-3.91, -5.53, 14.11], [-1.96, -1.38, 14.11], [-1.96, -2.77, 16.07], [-3.91, -4.15, 16.07], [-3.91, -0.0, 18.03], [-1.96, -1.38, 18.03], [-1.96, -2.77, 19.98], [-3.91, -4.15, 19.98], [-3.91, -5.53, 21.94], [-1.96, -1.38, 21.94], [-1.96, -2.77, 23.89], [-3.91, -4.15, 23.89], [-3.93, -5.56, 25.82], [-1.94, -1.35, 25.81], [-1.94, -2.78, 27.69], [-3.91, -4.1, 27.7], [-3.75, -5.33, 29.72], [-2.14, -1.58, 29.73], [-1.95, -1.89, 7.03], [-7.81, -5.01, 7.06], [-5.86, -8.31, 8.29], [-3.9, -9.66, 8.27], [-7.81, -11.06, 10.21], [-5.86, -6.91, 10.21], [-5.86, -8.29, 12.16], [-7.82, -9.68, 12.16], [-3.91, 0.0, 14.11], [-5.87, -6.91, 14.11], [-5.87, -8.3, 16.07], [-7.82, -9.68, 16.07], [-7.82, -5.53, 18.03], [-5.87, -6.91, 18.03], [-5.87, -8.3, 19.98], [-7.82, -9.68, 19.98], [-3.91, 0.0, 21.94], [-5.87, -6.91, 21.94], [-5.87, -8.3, 23.89], [-7.82, -9.68, 23.89], [-7.81, -11.03, 25.85], [-5.87, -6.96, 25.9], [-5.84, -8.24, 27.96], [-7.82, -9.63, 27.81], [-4.01, -0.08, 29.65], [-5.71, -6.76, 29.94], [-5.86, -7.42, 7.03], [-3.9, -10.54, 7.06], [-9.77, -8.31, 8.29], [-7.81, -9.66, 8.27], [-11.72, -11.06, 10.21], [-9.77, -6.91, 10.21], [-9.77, -8.29, 12.16], [-3.91, -9.68, 12.16], [0.0, 0.0, 14.11], [-9.78, -6.91, 14.11], [-9.78, -8.3, 16.07], [-3.91, -9.68, 16.07], [-3.91, -5.53, 18.03], [-9.78, -6.91, 18.03], [-9.78, -8.3, 19.98], [-3.91, -9.68, 19.98], [0.0, 0.0, 21.94], [-9.78, -6.91, 21.94], [-9.78, -8.3, 23.89], [-3.91, -9.68, 23.89], [-3.92, -11.02, 25.89], [-9.8, -6.94, 25.85], [-9.82, -8.34, 27.8], [-3.96, -9.74, 27.96], [-0.15, -0.2, 29.9], [-9.73, -6.87, 29.66], [-9.77, -7.42, 7.03], [-7.81, -10.54, 7.06], [-7.86, -3.09, 43.37], [-6.53, -0.87, 42.36], [-1.29, -0.88, 40.91], [-6.53, -0.88, 39.54], [-7.85, -3.1, 38.15], [-6.53, -0.88, 36.78], [-1.18, -0.89, 35.41], [-6.32, -0.79, 34.04], [-8.19, -3.92, 31.9], [-5.83, -2.68, 31.92], [-3.94, -5.3, 43.37], [-2.62, -3.09, 42.36], [-5.2, -3.09, 40.91], [-2.62, -3.1, 39.54], [-3.94, -5.31, 38.15], [-2.62, -3.1, 36.78], [-5.21, -3.06, 35.5], [-2.21, -3.17, 34.02], [-4.12, -5.2, 32.88], [-2.99, -3.3, 31.25], [-3.94, -9.72, 43.37], [-10.44, -7.51, 42.36], [-5.2, -7.52, 40.91], [-10.44, -7.52, 39.54], [-3.94, -9.73, 38.15], [-10.44, -7.52, 36.78], [-5.26, -7.5, 35.6], [-2.88, -7.34, 34.1], [-3.88, -10.23, 32.43], [-10.11, -8.17, 31.57], [-7.86, -7.51, 43.37], [-6.53, -5.3, 42.36], [-9.11, -5.3, 40.91], [-6.53, -5.31, 39.54], [-7.85, -7.52, 38.15], [-6.53, -5.31, 36.78], [-9.09, -5.3, 35.6], [-6.67, -5.01, 33.95], [-7.95, -7.38, 33.17], [-5.29, -7.77, 32.07], [-3.94, -0.87, 43.37], [-6.53, -9.72, 42.36], [-9.11, -9.73, 40.91], [-6.53, -9.73, 39.54], [-3.94, -0.88, 38.15], [-6.53, -9.73, 36.78], [-9.07, -9.66, 35.5], [-6.21, -9.74, 34.02], [-3.74, -0.99, 32.94], [-7.58, -9.65, 31.55]], "relaxed_positions_A": [[-5.86, -2.78, 8.29], [-3.9, -4.13, 8.27], [-7.81, -5.53, 10.21], [-5.86, -1.38, 10.21], [-5.86, -2.76, 12.16], [-7.82, -4.15, 12.16], [-7.82, -5.53, 14.11], [-5.87, -1.38, 14.11], [-5.87, -2.77, 16.07], [-7.82, -4.15, 16.07], [-7.82, 0.0, 18.03], [-5.87, -1.38, 18.03], [-5.87, -2.77, 19.98], [-7.82, -4.15, 19.98], [-7.82, -5.53, 21.94], [-5.87, -1.38, 21.94], [-5.87, -2.77, 23.89], [-7.82, -4.15, 23.89], [-7.82, -5.57, 25.84], [-5.87, -1.35, 25.86], [-5.87, -2.76, 27.8], [-7.8, -4.16, 27.76], [-7.74, -5.51, 29.74], [-5.96, -1.5, 29.84], [-5.86, -1.89, 7.03], [-3.9, -5.01, 7.06], [-1.95, -2.78, 8.29], [-7.81, -4.13, 8.27], [-3.9, -5.53, 10.21], [-1.95, -1.38, 10.21], [-1.95, -2.76, 12.16], [-3.91, -4.15, 12.16], [-3.91, -5.53, 14.11], [-1.96, -1.38, 14.11], [-1.96, -2.77, 16.07], [-3.91, -4.15, 16.07], [-3.91, 0.0, 18.03], [-1.96, -1.38, 18.03], [-1.96, -2.77, 19.98], [-3.91, -4.15, 19.98], [-3.91, -5.53, 21.94], [-1.96, -1.38, 21.94], [-1.96, -2.77, 23.89], [-3.91, -4.15, 23.89], [-3.93, -5.55, 25.83], [-1.94, -1.34, 25.81], [-1.92, -2.76, 27.69], [-3.89, -4.1, 27.71], [-3.72, -5.32, 29.75], [-2.14, -1.58, 29.74], [-1.95, -1.89, 7.03], [-7.81, -5.01, 7.06], [-5.86, -8.31, 8.29], [-3.9, -9.66, 8.27], [-7.81, -11.06, 10.21], [-5.86, -6.91, 10.21], [-5.86, -8.29, 12.16], [-7.82, -9.68, 12.16], [-3.91, 0.0, 14.11], [-5.87, -6.91, 14.11], [-5.87, -8.3, 16.07], [-7.82, -9.68, 16.07], [-7.82, -5.53, 18.03], [-5.87, -6.91, 18.03], [-5.87, -8.3, 19.98], [-7.82, -9.68, 19.98], [-3.91, 0.0, 21.94], [-5.87, -6.91, 21.94], [-5.87, -8.3, 23.89], [-7.82, -9.68, 23.89], [-7.81, -11.03, 25.85], [-5.86, -6.95, 25.89], [-5.84, -8.25, 27.94], [-7.82, -9.63, 27.81], [-4.02, -0.1, 29.64], [-5.69, -6.74, 29.88], [-5.86, -7.42, 7.03], [-3.9, -10.54, 7.06], [-9.77, -8.31, 8.29], [-7.81, -9.66, 8.27], [-11.72, -11.06, 10.21], [-9.77, -6.91, 10.21], [-9.77, -8.29, 12.16], [-3.91, -9.68, 12.16], [0.0, 0.0, 14.11], [-9.78, -6.91, 14.11], [-9.78, -8.3, 16.07], [-3.91, -9.68, 16.07], [-3.91, -5.53, 18.03], [-9.78, -6.91, 18.03], [-9.78, -8.3, 19.98], [-3.91, -9.68, 19.98], [0.0, 0.0, 21.94], [-9.78, -6.91, 21.94], [-9.78, -8.3, 23.89], [-3.91, -9.68, 23.89], [-3.91, -11.02, 25.89], [-9.8, -6.93, 25.85], [-9.82, -8.33, 27.81], [-3.96, -9.74, 27.96], [-0.16, -0.19, 29.92], [-9.69, -6.86, 29.67], [-9.77, -7.42, 7.03], [-7.81, -10.54, 7.06], [-7.84, -3.1, 43.37], [-6.51, -0.89, 42.36], [-1.28, -0.89, 40.91], [-6.51, -0.9, 39.54], [-7.83, -3.11, 38.15], [-6.51, -0.9, 36.78], [-1.16, -0.89, 35.36], [-6.34, -0.87, 34.03], [-8.2, -3.89, 31.87], [-5.79, -2.76, 31.87], [-3.93, -5.31, 43.37], [-2.6, -3.1, 42.36], [-5.19, -3.11, 40.91], [-2.6, -3.11, 39.54], [-3.92, -5.32, 38.15], [-2.6, -3.11, 36.78], [-5.16, -3.07, 35.51], [-2.38, -3.19, 34.05], [-4.13, -5.26, 32.84], [-3.0, -3.26, 31.29], [-3.93, -9.74, 43.37], [-10.42, -7.53, 42.36], [-5.19, -7.53, 40.91], [-10.42, -7.54, 39.54], [-3.92, -9.75, 38.15], [-10.42, -7.54, 36.78], [-5.2, -7.51, 35.6], [-2.83, -7.38, 34.07], [-3.89, -10.25, 32.48], [-10.13, -8.24, 31.54], [-7.84, -7.53, 43.37], [-6.51, -5.31, 42.36], [-9.1, -5.32, 40.91], [-6.51, -5.32, 39.54], [-7.83, -7.54, 38.15], [-6.51, -5.32, 36.78], [-9.05, -5.32, 35.54], [-6.64, -4.95, 33.93], [-7.94, -7.28, 33.01], [-5.37, -7.88, 31.95], [-3.93, -0.89, 43.37], [-6.51, -9.74, 42.36], [-9.1, -9.74, 40.91], [-6.51, -9.75, 39.54], [-3.92, -0.9, 38.15], [-6.51, -9.75, 36.78], [-9.02, -9.66, 35.43], [-6.26, -9.67, 34.02], [-3.78, -0.97, 32.94], [-7.61, -9.69, 31.56]], "largest_force_eV_per_A": 0.022}, "notes_on_the_results": {"warnings": ["Alone, the slab of SiGe has states deep in its gap, as a face that isn't fully reconstructed does. Its bare levels, the dipole and the work may therefore be far from a real surface's, and so may the line-up where the crystals hardly bond.", "The Fermi level has reached r²SCAN's own valence band, whose carriers hold it back, so the barriers are less sure. The edges are read just behind the relaxed atoms.", "The joined cell has rearranged, moving an atom of Au in AuSn by 2.9 Å, and another search could end elsewhere.", "Alone, the slab of AuSn has rearranged, moving an atom of Au by 3.1 Å. Its bare levels are that slab's, and the work is measured against it."]}, "run_times": ["structure search with the learned potential PET-MAD and D3 (154 atoms): 382 s on 16 vCPUs (AMD EPYC).", "r²SCAN+rVV10 potentials and edges of a bulk crystal in our DFT code (2 atoms): 3 s on 16 vCPUs (AMD EPYC).", "HSE06 band edges of a bulk crystal in our DFT code (2 atoms): 4 s on 16 vCPUs (AMD EPYC).", "r²SCAN+rVV10 relaxation of a slab in our DFT code, 5 runs (50 to 154 atoms): 40 to 310 s each on 16 vCPUs (AMD EPYC).", "r²SCAN+rVV10 single point of a slab in our DFT code, 2 runs (154 atoms): 168 to 317 s each on 60 vCPUs (AMD EPYC, Intel Xeon).", "r²SCAN+rVV10 single point of a slab in our DFT code, 3 runs (50 to 104 atoms): 86 to 145 s each on 16 vCPUs (AMD EPYC)."]}